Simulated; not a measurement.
{"series": "Pairs of a vacancy of C with a defect on a site of C in 4H-SiC, at the charge +1", "what_changes": "the partner", "about": "These values are gathered from the members' own records, and the series may have further members that aren't given here. A pair of members is compared in the methods that have both. The methods disagree on it if two put it in opposite orders, each by more than any stated margin, and it's otherwise too close to tell if one is within that margin. Signs are counted likewise. A percentage is null where the mean size is within the margin. Agreement between methods doesn't show that they're right.", "quantities": [{"quantity": "the relaxation volume with the Fermi level tied to the conduction band's edge, in Å³", "methods_and_checks": ["Plane-wave PAW DFT, from supercells' stresses, with each method on its own lattice. Against measurements, and as a share of their mean size, HSE06 missed the volumes of 12 dopants in Si, Ge, GaAs and diamond by 20% on average, the pressure shifts of 16 levels in Si, Ge, GaAs and InP by 19%, and the traceless dipoles of 6 defects in Si and diamond by 26%, with every clear sign right. Most of those levels' shifts are largely the band's own. No other host was checked, and so no oxide or nitride."], "members": [{"member": "B on a site of C", "HSE06": 4.5, "DD-r²SCAN": 4.8, "r²SCAN": 4.9}, {"member": "F on a site of C", "HSE06": 3.1, "DD-r²SCAN": 3.6, "r²SCAN": 3.9}, {"member": "N on a site of C", "HSE06": -4.6, "DD-r²SCAN": -4.3, "r²SCAN": -4.1}, {"member": "O on a site of C", "HSE06": -2.1, "DD-r²SCAN": -1.8, "r²SCAN": -1.7}, {"member": "P on a site of C", "HSE06": 9.3, "DD-r²SCAN": 9.8, "r²SCAN": 10.0}, {"member": "S on a site of C", "HSE06": 7.6, "DD-r²SCAN": 8.0, "r²SCAN": 8.1}, {"member": "Si on a site of C", "HSE06": 13.3, "DD-r²SCAN": 13.8, "r²SCAN": 13.9}, {"member": "a vacancy of C", "HSE06": -2.6, "DD-r²SCAN": -2.1, "r²SCAN": -2.0}], "agreement": {"margin": 0.7, "all methods": {"on_each_member's_sign": {"agree": 8, "disagree": 0}, "on_each_pair's_order": {"agree": 27, "disagree": 0, "too_close_to_tell": 1}}, "DD-r²SCAN against HSE06": {"on_each_member's_sign": {"agree": 8, "disagree": 0}, "on_each_pair's_order": {"agree": 27, "disagree": 0, "too_close_to_tell": 1}, "mean_difference": 0.412, "mean_absolute_difference_as_percent_of_the_mean_size": 7.0, "mean_absolute_difference_in_changes_between_members_as_percent_of_their_mean_size": 1.4}, "r²SCAN against HSE06": {"on_each_member's_sign": {"agree": 8, "disagree": 0}, "on_each_pair's_order": {"agree": 27, "disagree": 0, "too_close_to_tell": 1}, "mean_difference": 0.562, "mean_absolute_difference_as_percent_of_the_mean_size": 9.6, "mean_absolute_difference_in_changes_between_members_as_percent_of_their_mean_size": 2.2}}}]}